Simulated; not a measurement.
{"material": "Cmc2₁ Si₂N₂O(110) on P-1 Ca₂V₂O₇(100)", "family": "junctions of semiconductors and insulators", "design": {"substrate": "Ca2V2O7", "film": "Si2N2O", "fit": 1}, "method": "One abrupt interface between two stoichiometric slabs in vacuum, at 0 K, with the film strained to the substrate. Indices are on the axes of each space group's standard setting. Each crystal was relaxed beforehand in r²SCAN+rVV10 in VASP. The learned potential PET-MAD ranked its faces and endings, and with D3 chose the arrangement, and but for magnetic metals and some other magnets set the film's thinning and inner displacements and each slab's far face, which DFT holds as they are. r²SCAN+rVV10 in our DFT code (PAW, 480 eV, dipole correction) relaxed up to 6 Å on each side of the interface, and the same atoms of each slab alone, for up to three pairs of endings. The values are those of the pair with the highest work of separation less the cost of its two cuts, which is the potential's less what the bare slabs gain in DFT. Band edges are those of the unstrained bulk crystals in HSE06, plus any spin–orbit shift from r²SCAN in VASP, lined up by the atoms' potentials in each slab's middle, and followed to the interface along any field there.", "check_against_measurements": {"summary": "The valence offsets were compared with published measurements on 103 pairs, whatever face was measured, and the conduction offsets on 40, many of them derived from measured gaps. They were 0.91 and 0.93 eV off (root mean square). Half of the valence offsets were within 0.38 eV, but 19 missed by over 1 eV, and the worst by 3.9 eV. Sorted afterwards, those with a face that is said to be made neutral by a partly filled plane, or with a warning of a field, did no better than predicting no change, and those with a gap of over 6 eV were about 1.2 eV off. The work and the dipole are unchecked. About a fifth of the library was added after this comparison: most of its magnets, ordered alloys and semimetals, every crystal of over 24 atoms, and those with Pr, Nd or a noble gas.", "properties": {"valence offset": {"bar": "missed, with a mean error in a change of 0.92 eV, against a bar of 0.35 and 1.76 for predicting no change", "least_change_taken_as_resolved": "0.95 eV"}, "conduction offset": {"bar": "missed, with a mean error in a change of 0.70 eV, against a bar of 0.35 and 1.42 for predicting no change", "least_change_taken_as_resolved": "0.95 eV"}}}, "warnings": ["Nothing tests how far the two crystals would react in time, or whether this interface could be grown. Other faces, endings or oxygen contents can give very different values."], "substrate": {"formula": "Ca2V2O7", "space_group": "P-1", "lattice_lengths_A": [6.649, 6.915, 6.995], "face": "(100)", "cells_in_the_ending": 1, "outer_planes_before_relaxing": "O, O₂ at 0.7 Å, Ca₂VO at 1.2 Å, V at 1.6 Å", "on_the_relaxed_bare_face": "each element's outermost atom lies at a depth of 0.0 Å for O, 1.1 Å for Ca and 1.1 Å for V", "hse06_gap_eV": 4.51, "r2scan_rvv10_gap_without_spin_orbit_coupling_eV": 3.19, "spin_orbit_coupling_included": false, "bare_ionisation_energy_eV": 8.05, "bare_electron_affinity_eV": 3.54}, "film": {"formula": "Si2N2O", "space_group": "Cmc2_1", "lattice_lengths_A": [8.874, 5.489, 4.849], "face": "(110)", "cells_in_the_ending": 1, "outer_planes_before_relaxing": "SiN, O at 0.6 Å, N at 1.2 Å, Si₂ at 1.6 Å", "on_the_relaxed_bare_face": "each element's outermost atom lies at a depth of 0.0 Å for N, 0.4 Å for Si and 0.5 Å for O", "note": "The lattice lengths are the unstrained crystal's, and the bare levels the strained film's.", "hse06_gap_eV": 6.65, "r2scan_rvv10_gap_without_spin_orbit_coupling_eV": 5.54, "spin_orbit_coupling_included": false, "bare_ionisation_energy_eV": 7.66, "bare_electron_affinity_eV": 1.01}, "fit": "2 cells of Si₂N₂O(110) on 1 of Ca₂V₂O₇(100), with [1-1-2] along [010], in 48.3 Å² and 168 atoms; the film is strained by −1.7% and −2.9% in the plane and +1.3% along its normal", "values": {"valence_offset_eV": 1.24, "conduction_offset_eV": 3.38, "work_of_separation_J_per_m2": 2.01, "shortest_distance_across_A": 1.64, "interface_dipole_eV": 0.86, "alignment": "staggered (type II), with the lower conduction edge in Ca₂V₂O₇ and the higher valence edge in Si₂N₂O"}, "standard_errors": {}, "definitions": {"valence_offset_eV": "The film's valence edge less the substrate's.", "conduction_offset_eV": "The film's conduction edge less the substrate's.", "work_of_separation_J_per_m2": "The energy to part the interface into two relaxed slabs, with the film still strained.", "shortest_distance_across_A": "The shortest distance between an atom of the substrate and one of the film.", "interface_dipole_eV": "How far joining raises the film's levels against the substrate's, from where a common vacuum level puts them."}, "search": ["the learned potential PET-MAD, with D3's dispersion, relaxed 32 placings, and has a work of separation of 2.09 J/m² for this one", "Ca₂V₂O₇ ends, before relaxing and in one cell of its face, in O, O₂ at 0.7 Å, Ca₂VO at 1.2 Å, V at 1.6 Å", "Si₂N₂O ends, before relaxing and in one cell of its face, in SiN, O at 0.6 Å, N at 1.2 Å, Si₂ at 1.6 Å"], "other_endings": [], "bonding": "shortest distance across 1.64 Å (Si–O, the film's atom first); contacts within 1.17 times their covalent radii and 0.7 Å of both atoms' shortest: Si–O 4.1 per nm² at 1.64–1.69 Å, N–V 2.1 per nm² at 1.84 Å, O–Ca 2.1 per nm² at 2.80 Å", "structure": {"cell_A": [[6.915, 0.0, 0.0], [0.481, 6.979, 0.0], [0.0, 0.0, 56.0]], "symbols": "O O O V Ca Ca O V O O O O O O V O Ca Ca V O O O O O O V Ca Ca O V O O O O O O V O Ca Ca V O O O O O O V Ca Ca O V O O O O O O V O Ca Ca V O O O O O O V Ca Ca O V O O O O O O V O Ca Ca V O O O N Si O N Si Si N O Si N N Si O N Si Si N O Si N N Si O N Si Si N O Si N N Si O N Si Si N O Si N N Si O N Si Si N O Si N N Si O N Si Si N O Si N N Si O N Si Si N O Si N N Si O N Si Si N O Si N", "substrate_atoms": 88, "positions_from_the_learned_potential_A": [[3.12, 6.96, 7.12], [1.13, 4.56, 7.7], [6.56, 6.93, 7.93], [2.85, 1.15, 8.25], [6.19, 2.27, 8.28], [3.4, 4.82, 8.19], [3.9, 2.44, 7.81], [7.05, 5.51, 8.66], [5.67, 4.49, 9.03], [1.4, 1.73, 8.9], [3.52, 0.09, 9.59], [1.08, 5.94, 10.11], [3.14, 4.28, 10.39], [5.64, 1.74, 10.57], [4.38, 0.66, 11.01], [0.65, 3.53, 11.27], [0.96, 1.13, 11.22], [5.22, 4.01, 11.37], [1.84, 4.68, 11.38], [5.47, 6.33, 11.86], [3.27, 1.52, 11.93], [1.59, 6.16, 12.52], [2.76, 4.13, 12.95], [0.61, 1.79, 13.57], [5.83, 3.98, 13.66], [2.43, 5.57, 14.07], [5.95, 6.31, 14.13], [2.92, 2.14, 14.18], [3.63, 6.71, 14.24], [6.43, 2.65, 14.54], [5.12, 1.58, 14.92], [1.1, 5.86, 15.06], [3.22, 4.28, 15.41], [0.33, 3.13, 16.0], [2.45, 1.55, 16.35], [5.34, 5.83, 16.49], [4.03, 4.76, 16.87], [6.84, 0.69, 17.17], [0.62, 5.27, 17.23], [4.51, 1.1, 17.28], [1.12, 1.83, 17.34], [4.64, 3.43, 17.75], [2.94, 5.62, 17.84], [0.78, 3.28, 18.46], [1.96, 1.25, 18.89], [7.2, 5.89, 19.51], [5.02, 1.1, 19.6], [1.62, 2.7, 20.01], [5.15, 3.43, 20.07], [2.6, 6.24, 20.12], [2.82, 3.84, 20.18], [6.11, 6.75, 20.48], [4.8, 5.68, 20.85], [0.29, 2.98, 21.0], [2.41, 1.4, 21.35], [6.44, 0.25, 21.94], [2.13, 5.65, 22.29], [4.54, 2.95, 22.43], [3.23, 1.88, 22.81], [6.51, 4.8, 23.11], [6.73, 2.39, 23.17], [4.18, 5.2, 23.22], [0.79, 5.94, 23.28], [3.83, 0.55, 23.69], [2.13, 2.74, 23.78], [6.89, 0.4, 24.4], [1.63, 5.35, 24.83], [6.18, 2.84, 25.29], [4.69, 5.24, 25.5], [1.34, 6.86, 25.9], [4.5, 0.67, 25.83], [1.61, 3.37, 26.26], [2.07, 0.99, 26.08], [5.29, 3.86, 26.29], [3.96, 2.86, 26.87], [6.5, 0.27, 26.91], [2.0, 5.73, 27.64], [6.45, 4.26, 27.45], [1.56, 2.55, 28.77], [4.55, 6.91, 28.05], [3.28, 6.03, 28.75], [6.06, 1.4, 29.49], [6.61, 6.05, 28.8], [3.91, 2.25, 29.07], [0.37, 2.46, 29.91], [3.85, 4.58, 29.24], [2.42, 0.24, 30.1], [6.56, 4.07, 30.19], [2.38, 6.58, 48.88], [3.16, 5.24, 48.49], [2.51, 3.78, 48.39], [4.59, 5.33, 47.65], [5.6, 3.96, 47.45], [1.48, 3.37, 47.17], [3.46, 1.01, 46.91], [1.83, 6.57, 46.17], [3.74, 2.23, 45.74], [2.34, 3.21, 45.7], [0.81, 5.03, 44.19], [1.69, 3.57, 44.15], [4.5, 5.81, 43.64], [2.95, 3.76, 43.01], [3.92, 2.4, 42.71], [3.53, 5.28, 42.46], [2.25, 6.36, 42.16], [7.04, 4.94, 41.54], [5.75, 4.12, 41.02], [4.37, 5.1, 40.97], [2.88, 6.96, 39.47], [3.74, 5.5, 39.42], [2.85, 4.25, 38.91], [5.0, 5.69, 38.28], [5.97, 4.33, 37.98], [1.88, 3.72, 37.73], [0.6, 4.8, 37.43], [2.18, 6.87, 36.81], [4.1, 2.55, 36.26], [2.71, 3.53, 36.24], [1.2, 5.36, 34.78], [2.07, 3.9, 34.69], [4.79, 6.11, 34.42], [3.3, 4.09, 33.52], [4.26, 2.73, 33.19], [3.97, 5.64, 33.07], [2.66, 6.76, 32.87], [0.65, 5.21, 32.16], [6.12, 4.59, 31.72], [4.89, 5.65, 31.7], [5.6, 3.09, 48.88], [6.37, 1.75, 48.49], [5.73, 0.29, 48.39], [0.89, 1.84, 47.65], [1.9, 0.47, 47.45], [5.18, 6.86, 47.17], [7.16, 4.5, 46.91], [5.05, 3.08, 46.17], [0.52, 5.72, 45.74], [6.04, 6.7, 45.7], [4.03, 1.54, 44.19], [4.91, 0.08, 44.15], [0.81, 2.32, 43.64], [6.17, 0.27, 43.01], [0.71, 5.89, 42.71], [6.74, 1.79, 42.46], [5.47, 2.87, 42.16], [3.35, 1.45, 41.54], [2.06, 0.63, 41.02], [0.67, 1.61, 40.97], [6.1, 3.47, 39.47], [6.96, 2.01, 39.42], [6.07, 0.76, 38.91], [1.3, 2.21, 38.28], [2.27, 0.84, 37.98], [5.09, 0.23, 37.73], [3.82, 1.31, 37.43], [5.39, 3.38, 36.81], [0.88, 6.05, 36.3], [5.95, 0.09, 36.26], [4.39, 1.88, 34.7], [5.25, 0.4, 34.72], [1.15, 2.65, 34.2], [6.5, 0.58, 33.55], [1.11, 6.23, 33.32], [0.17, 2.11, 33.03], [5.83, 3.18, 32.68], [3.71, 1.81, 31.91], [2.4, 0.86, 31.6], [1.05, 1.92, 31.55]], "relaxed_positions_A": [[3.12, 6.96, 7.12], [1.13, 4.56, 7.7], [6.56, 6.93, 7.93], [2.85, 1.15, 8.25], [6.19, 2.27, 8.28], [3.4, 4.82, 8.19], [3.9, 2.44, 7.81], [7.05, 5.51, 8.66], [5.67, 4.49, 9.03], [1.4, 1.73, 8.9], [3.52, 0.09, 9.59], [1.08, 5.94, 10.11], [3.14, 4.28, 10.39], [5.64, 1.74, 10.57], [4.38, 0.66, 11.01], [0.65, 3.53, 11.27], [0.96, 1.13, 11.22], [5.22, 4.01, 11.37], [1.84, 4.68, 11.38], [5.47, 6.33, 11.86], [3.27, 1.52, 11.93], [1.59, 6.16, 12.52], [2.76, 4.13, 12.95], [0.61, 1.79, 13.57], [5.83, 3.98, 13.66], [2.43, 5.57, 14.07], [5.95, 6.31, 14.13], [2.92, 2.14, 14.18], [3.63, 6.71, 14.24], [6.43, 2.65, 14.54], [5.12, 1.58, 14.92], [1.1, 5.86, 15.06], [3.22, 4.28, 15.41], [0.33, 3.13, 16.0], [2.45, 1.55, 16.35], [5.34, 5.83, 16.49], [4.03, 4.76, 16.87], [6.84, 0.69, 17.17], [0.62, 5.27, 17.23], [4.51, 1.1, 17.28], [1.12, 1.83, 17.34], [4.64, 3.43, 17.75], [2.94, 5.62, 17.84], [0.78, 3.28, 18.46], [1.96, 1.25, 18.89], [7.2, 5.89, 19.51], [5.02, 1.1, 19.6], [1.62, 2.7, 20.01], [5.15, 3.43, 20.07], [2.6, 6.24, 20.12], [2.82, 3.84, 20.18], [6.11, 6.75, 20.48], [4.8, 5.68, 20.85], [0.29, 2.98, 21.0], [2.41, 1.4, 21.35], [6.44, 0.25, 21.94], [2.13, 5.65, 22.29], [4.54, 2.95, 22.43], [3.23, 1.88, 22.81], [6.51, 4.8, 23.11], [6.73, 2.39, 23.17], [4.18, 5.2, 23.22], [0.79, 5.94, 23.28], [3.83, 0.55, 23.69], [2.13, 2.74, 23.78], [6.89, 0.4, 24.4], [1.63, 5.35, 24.83], [6.15, 2.83, 25.28], [4.7, 5.25, 25.48], [1.35, 6.86, 25.91], [4.51, 0.7, 25.83], [1.61, 3.37, 26.32], [2.07, 1.0, 26.07], [5.28, 3.87, 26.29], [3.97, 2.87, 26.89], [6.5, 0.26, 26.91], [2.01, 5.71, 27.58], [6.45, 4.29, 27.43], [1.57, 2.57, 28.74], [4.53, 6.94, 28.03], [3.27, 6.04, 28.72], [6.06, 1.41, 29.46], [6.56, 6.07, 28.83], [3.9, 2.25, 29.1], [0.37, 2.47, 29.89], [3.86, 4.6, 29.19], [2.39, 0.23, 30.06], [6.55, 4.06, 30.16], [2.37, 6.57, 48.85], [3.14, 5.22, 48.46], [2.5, 3.77, 48.37], [4.58, 5.32, 47.62], [5.59, 3.95, 47.42], [1.47, 3.36, 47.15], [3.45, 0.99, 46.88], [1.82, 6.56, 46.14], [3.73, 2.22, 45.71], [2.33, 3.2, 45.67], [0.8, 5.02, 44.17], [1.68, 3.56, 44.12], [4.49, 5.79, 43.61], [2.94, 3.75, 42.98], [3.91, 2.39, 42.68], [3.52, 5.27, 42.44], [2.24, 6.35, 42.14], [7.03, 4.92, 41.51], [5.74, 4.1, 40.99], [4.35, 5.09, 40.95], [2.87, 6.95, 39.44], [3.73, 5.48, 39.4], [2.84, 4.24, 38.88], [4.99, 5.68, 38.25], [5.96, 4.32, 37.95], [1.87, 3.71, 37.71], [0.59, 4.79, 37.41], [2.16, 6.86, 36.78], [4.09, 2.54, 36.24], [2.7, 3.52, 36.21], [1.18, 5.35, 34.75], [2.06, 3.89, 34.66], [4.79, 6.09, 34.36], [3.28, 4.08, 33.47], [4.25, 2.72, 33.16], [3.96, 5.63, 33.02], [2.65, 6.75, 32.83], [0.64, 5.21, 32.11], [6.1, 4.58, 31.7], [4.87, 5.64, 31.64], [5.59, 3.08, 48.85], [6.36, 1.73, 48.46], [5.72, 0.28, 48.37], [0.88, 1.83, 47.62], [1.89, 0.46, 47.42], [5.17, 6.84, 47.15], [7.15, 4.48, 46.88], [5.04, 3.07, 46.14], [0.51, 5.71, 45.71], [6.03, 6.69, 45.67], [4.02, 1.53, 44.17], [4.9, 0.07, 44.12], [0.79, 2.31, 43.61], [6.16, 0.26, 42.98], [0.7, 5.88, 42.68], [6.73, 1.78, 42.44], [5.46, 2.86, 42.14], [3.33, 1.44, 41.51], [2.05, 0.61, 40.99], [0.66, 1.6, 40.95], [6.08, 3.46, 39.44], [6.95, 1.99, 39.4], [6.06, 0.75, 38.88], [1.29, 2.19, 38.25], [2.26, 0.83, 37.95], [5.08, 0.22, 37.71], [3.81, 1.3, 37.41], [5.38, 3.37, 36.78], [0.87, 6.04, 36.28], [5.94, 0.07, 36.23], [4.37, 1.87, 34.67], [5.24, 0.38, 34.69], [1.14, 2.64, 34.18], [6.48, 0.57, 33.51], [1.1, 6.22, 33.29], [0.16, 2.1, 33.01], [5.81, 3.18, 32.65], [3.71, 1.8, 31.85], [2.39, 0.86, 31.58], [1.04, 1.92, 31.52]], "largest_force_eV_per_A": 0.073}, "run_times": ["structure search with the learned potential PET-MAD and D3 (168 atoms): 757 s on 16 vCPUs (AMD EPYC).", "r²SCAN+rVV10 potentials and edges of a bulk crystal in our DFT code, 2 runs (10 to 22 atoms): 8 to 12 s each on 16 vCPUs (AMD EPYC).", "HSE06 band edges of a bulk crystal in our DFT code (22 atoms): 12 s on 60 vCPUs (AMD EPYC).", "HSE06 band edges of a bulk crystal in our DFT code (10 atoms): 7 s on 16 vCPUs (AMD EPYC).", "r²SCAN+rVV10 relaxation of a slab in our DFT code, 3 runs (80 to 168 atoms): 28 to 414 s each on 16 vCPUs (AMD EPYC, Intel Xeon).", "r²SCAN+rVV10 single point of a slab in our DFT code, 3 runs (80 to 168 atoms): 32 to 220 s each on 16 vCPUs (AMD EPYC)."]}